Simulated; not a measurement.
{"material": "P-3m1 ZrS₂(0001) on P6₃/mmc MoTe₂(0001)", "family": "junctions of semiconductors and insulators", "design": {"substrate": "MoTe2", "film": "ZrS2", "fit": 1}, "method": "One abrupt interface between two stoichiometric slabs in vacuum, at 0 K, with the film strained to the substrate. Indices are on the axes of each space group's standard setting. Each crystal was relaxed beforehand in r²SCAN+rVV10 in VASP. The learned potential PET-MAD ranked its faces and endings, and with D3 chose the arrangement, and but for magnetic metals and some other magnets set the film's thinning and inner displacements and each slab's far face, which DFT holds as they are. r²SCAN+rVV10 in our DFT code (PAW, 480 eV, dipole correction) relaxed up to 6 Å on each side of the interface, and the same atoms of each slab alone, for up to three pairs of endings. The values are those of the pair with the highest work of separation less the cost of its two cuts, which is the potential's less what the bare slabs gain in DFT. Band edges are those of the unstrained bulk crystals in HSE06, plus any spin–orbit shift from r²SCAN in VASP, lined up by the atoms' potentials in each slab's middle, and followed to the interface along any field there.", "check_against_measurements": {"summary": "The valence offsets were compared with published measurements on 103 pairs, whatever face was measured, and the conduction offsets on 40, many of them derived from measured gaps. They were 0.91 and 0.93 eV off (root mean square). Half of the valence offsets were within 0.38 eV, but 19 missed by over 1 eV, and the worst by 3.9 eV. Sorted afterwards, those with a face that is said to be made neutral by a partly filled plane, or with a warning of a field, did no better than predicting no change, and those with a gap of over 6 eV were about 1.2 eV off. The work and the dipole are unchecked. About a fifth of the library was added after this comparison: most of its magnets, ordered alloys and semimetals, every crystal of over 24 atoms, and those with Pr, Nd or a noble gas.", "properties": {"valence offset": {"bar": "missed, with a mean error in a change of 0.92 eV, against a bar of 0.35 and 1.76 for predicting no change", "least_change_taken_as_resolved": "0.95 eV"}, "conduction offset": {"bar": "missed, with a mean error in a change of 0.70 eV, against a bar of 0.35 and 1.42 for predicting no change", "least_change_taken_as_resolved": "0.95 eV"}}}, "warnings": ["Nothing tests how far the two crystals would react in time, or whether this interface could be grown. Other faces, endings or oxygen contents can give very different values."], "caution": "Some of these results are doubtful; see the notes after them.", "substrate": {"formula": "MoTe2", "space_group": "P6_3/mmc", "lattice_lengths_A": [3.546, 3.546, 14.239], "face": "(0001)", "cells_in_the_ending": 1, "outer_planes_before_relaxing": "Te, Mo at 1.8 Å", "on_the_relaxed_bare_face": "each element's outermost atom lies at a depth of 0.0 Å for Te and 1.8 Å for Mo", "hse06_gap_eV": 1.21, "r2scan_rvv10_gap_without_spin_orbit_coupling_eV": 0.9, "spin_orbit_coupling_included": true, "bare_ionisation_energy_eV": 5.14, "bare_electron_affinity_eV": 3.93}, "film": {"formula": "ZrS2", "space_group": "P-3m1", "lattice_lengths_A": [3.678, 3.678, 5.856], "face": "(0001)", "cells_in_the_ending": 1, "outer_planes_before_relaxing": "S, Zr at 1.4 Å, S at 2.9 Å", "on_the_relaxed_bare_face": "each element's outermost atom lies at a depth of 0.0 Å for S and 1.5 Å for Zr", "note": "The lattice lengths are the unstrained crystal's, and the bare levels the strained film's.", "hse06_gap_eV": 1.67, "r2scan_rvv10_gap_without_spin_orbit_coupling_eV": 1.17, "spin_orbit_coupling_included": true, "bare_ionisation_energy_eV": 6.69, "bare_electron_affinity_eV": 5.02}, "fit": "1 cell of ZrS₂(0001) on 1 of MoTe₂(0001), with [2-1-10] along [11-20], in 10.9 Å² and 24 atoms; the film is strained by −3.6% and −3.6% in the plane and +3.6% along its normal", "values": {"valence_offset_eV": -0.76, "conduction_offset_eV": -0.3, "work_of_separation_J_per_m2": 0.37, "shortest_distance_across_A": 3.71, "interface_dipole_eV": 0.79, "alignment": "staggered (type II), with the lower conduction edge in ZrS₂ and the higher valence edge in MoTe₂"}, "standard_errors": {}, "definitions": {"valence_offset_eV": "The film's valence edge less the substrate's.", "conduction_offset_eV": "The film's conduction edge less the substrate's.", "work_of_separation_J_per_m2": "The energy to part the interface into two relaxed slabs, with the film still strained.", "shortest_distance_across_A": "The shortest distance between an atom of the substrate and one of the film.", "interface_dipole_eV": "How far joining raises the film's levels against the substrate's, from where a common vacuum level puts them."}, "search": ["the learned potential PET-MAD, with D3's dispersion, relaxed 32 placings, and has a work of separation of 0.54 J/m² for this one", "MoTe₂ ends, before relaxing and in one cell of its face, in Te, Mo at 1.8 Å", "ZrS₂ ends, before relaxing and in one cell of its face, in S, Zr at 1.4 Å, S at 2.9 Å"], "other_endings": [], "bonding": "shortest distance across 3.71 Å (S–Te, the film's atom first); contacts within 1.17 times their covalent radii and 0.7 Å of both atoms' shortest: none", "structure": {"cell_A": [[3.546, 0.0, 0.0], [-1.773, 3.071, 0.0], [0.0, 0.0, 64.0]], "symbols": "Te Mo Te Te Mo Te Te Mo Te Te Mo Te S Zr S S Zr S S Zr S S Zr S", "substrate_atoms": 12, "positions_from_the_learned_potential_A": [[1.77, 1.02, 7.64], [-0.01, 2.05, 9.43], [1.77, 1.02, 11.23], [0.0, 2.05, 14.71], [1.77, 1.02, 16.5], [0.0, 2.05, 18.3], [1.77, 1.02, 21.83], [0.0, 2.05, 23.62], [1.77, 1.02, 25.42], [0.09, 2.04, 28.88], [1.86, 1.02, 30.67], [0.09, 2.04, 32.46], [0.15, 2.03, 56.36], [1.92, 1.0, 54.85], [-1.62, 3.05, 53.35], [0.15, 2.04, 50.43], [1.92, 1.01, 48.93], [-1.62, 3.06, 47.43], [0.15, 2.04, 44.36], [1.92, 1.01, 42.86], [-1.62, 3.06, 41.36], [0.12, 2.05, 38.46], [1.9, 1.03, 36.98], [0.12, 0.0, 35.45]], "relaxed_positions_A": [[1.77, 1.02, 7.64], [-0.01, 2.05, 9.43], [1.77, 1.02, 11.23], [0.0, 2.05, 14.71], [1.77, 1.02, 16.5], [0.0, 2.05, 18.3], [1.77, 1.02, 21.83], [0.0, 2.05, 23.62], [1.77, 1.02, 25.42], [0.06, 2.05, 28.83], [1.84, 1.02, 30.62], [0.06, 2.05, 32.41], [0.14, 2.03, 56.46], [1.91, 1.0, 54.96], [-1.64, 3.06, 53.46], [0.14, 2.04, 50.54], [1.91, 1.02, 49.04], [-1.64, 3.07, 47.53], [0.14, 2.04, 44.47], [1.91, 1.02, 42.97], [-1.64, 3.07, 41.47], [0.12, 2.05, 38.54], [1.89, 1.03, 37.04], [0.12, 0.0, 35.53]], "largest_force_eV_per_A": 0.011}, "notes_on_the_results": {"warnings": ["In the slab of ZrS₂, the elements' potentials have shifted from the bulk's by amounts that differ by 0.38 eV, and their mean places its edges.", "The joined cell has next to no gap in r²SCAN, so the offsets depend on how the states there are filled."]}, "run_times": ["structure search with the learned potential PET-MAD and D3 (24 atoms): 47 s on 16 vCPUs (Intel Xeon).", "r²SCAN+rVV10 potentials and edges of a bulk crystal in our DFT code, 2 runs (3 to 6 atoms): 4 to 11 s each on 16 vCPUs (AMD EPYC, Intel Xeon).", "HSE06 band edges of a bulk crystal in our DFT code, 2 runs (3 to 6 atoms): 8 to 31 s each on 16 vCPUs (AMD EPYC, Intel Xeon).", "r²SCAN+rVV10 relaxation of a slab in our DFT code, 3 runs (12 to 24 atoms): 14 to 56 s each on 16 vCPUs (AMD EPYC).", "r²SCAN+rVV10 single point of a slab in our DFT code, 3 runs (12 to 24 atoms): 6 to 30 s each on 16 vCPUs (AMD EPYC)."]}